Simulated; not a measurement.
{"formula": "Sn2SiSe4", "space_group": "P2_1/c", "property": "effective masses", "method": {"name": "r²SCAN+rVV10 without spin–orbit coupling or phonons, as the bare bands' conductivity masses, averaged over each edge's carriers at 300 K", "program": "The DFT code and BoltzTraP2 26.3.1", "known_error": "In our tests against HSE06 with spin–orbit coupling, r²SCAN's mean masses were 8% off for the electrons of 12 semiconductors and 13% off for the holes of nine, which were mostly too light."}, "notes": ["A carrier's mass is the harmonic mean over directions.", "The distance to the next band is the least at one k-point, among the states within 0.1 eV of the edge.", "Spin–orbit coupling on its heavy atoms can change the masses markedly.", "Coordinates of k are in the reciprocal axes of the conventional cell.", "The remaining notes are on the crystal's structure and ground state.", "The gap in r²SCAN+rVV10 is typically 20 to 30% too narrow, by our tests."], "structure": {"cell": {"a": 8.641, "b": 7.199, "c": 13.402, "beta": 108.8}, "sites": [["Sn", "4e", 0.0608, 0.1316, 0.3652], ["Sn", "4e", 0.4446, 0.6411, 0.1268], ["Si", "4e", 0.2946, 0.7466, 0.85], ["Se", "4e", 0.1369, 0.7221, 0.9581], ["Se", "4e", 0.2241, -0.0068, 0.2339], ["Se", "4e", 0.2408, 0.4844, 0.2572], ["Se", "4e", 0.4332, 0.2282, 0.5573]], "relaxed_in": "r²SCAN+rVV10", "starting_structure": "a guess, made by putting other elements into another crystal's structure, and relaxing or resizing it with learned potentials"}, "values": {"electron_mass_mₑ": 0.48, "electron_masses_by_direction_mₑ": {"at 25° from the normal to the bc plane": 0.26, "along b": 0.5, "at 2° from [10−1]": 2.6}, "electron_density_of_states_mass_mₑ": 0.95, "effective_density_of_conduction_states_at_300_K_per_cm3": 2.3e+19, "conduction_bottom_at": "near k = (0.25, 0, −0.44)", "distance_to_the_next_conduction_band_eV": 0.09, "hole_mass_mₑ": 0.56, "hole_masses_by_direction_mₑ": {"at 14° from a": 0.36, "at 14° from the normal to the ab plane": 0.57, "along b": 1.2}, "hole_density_of_states_mass_mₑ": 0.6, "effective_density_of_valence_states_at_300_K_per_cm3": 1.2e+19, "valence_top_at": "Γ", "distance_to_the_next_valence_band_eV": 0.18}, "ground_state": {"method": "r²SCAN+rVV10", "program": "dft", "energy_above_hull_meV_per_atom": 4, "magnetic_order": "none"}, "run_times": {"this_property": ["r²SCAN+rVV10 single point with band energies, 6 runs (28 atoms, 12 k-points): from 16 s (bands at 26 k-points) to 92 s (bands at 320 k-points) on 16 vCPUs (AMD EPYC), summing to 6.5 min.", "r²SCAN+rVV10 single point with band energies (28 atoms, 12 k-points, bands at 1 k-point): 17 s on 4 vCPUs (AMD EPYC).", "BoltzTraP2, band interpolation and Boltzmann transport (28 atoms, 8 bands, 686 irreducible k-points): 13 s on 4 vCPUs (AMD EPYC).", "Together these used 1.8 vCPU-hours."]}}